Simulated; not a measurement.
{"formula": "Ra2H3Cl", "space_group": "P-3m1", "property": "effective masses", "method": {"name": "r²SCAN without spin–orbit coupling or phonons, as the bare bands' conductivity masses, averaged over each edge's carriers at 300 K", "program": "The DFT code and BoltzTraP2 26.3.1", "known_error": "In our tests against HSE06 with spin–orbit coupling, r²SCAN's mean masses were 8% off for the electrons of 12 semiconductors and 13% off for the holes of nine, which were mostly too light."}, "notes": ["A carrier's mass is the harmonic mean over directions.", "The distance to the next band is the least at one k-point, among the states within 0.1 eV of the edge.", "Values are capped at 50 mₑ. A heavier mass is only rough, and the interpolation's noise can make it far too light.", "The remaining notes are on the crystal's structure and ground state.", "Nearly all the compounds of Ra from which the hull is built are copies of like elements' compounds, so a missing competing phase is likelier than usual.", "The gap in r²SCAN is typically 20 to 30% too narrow, by our tests."], "values": {"electron_mass_mₑ": 0.56, "electron_masses_by_direction_mₑ": {"in the ab plane": 0.74, "along c": 0.38}, "electron_density_of_states_mass_mₑ": 1.4, "effective_density_of_conduction_states_at_300_K_per_cm3": 4.1e+19, "conduction_bottom_at": "L", "distance_to_the_next_conduction_band_eV": 1.05, "hole_mass_mₑ": 0.61, "hole_masses_by_direction_mₑ": {"in the ab plane": 0.41, "along c": "over 50"}, "hole_density_of_states_mass_mₑ": 1.4, "effective_density_of_valence_states_at_300_K_per_cm3": 4e+19, "valence_top_at": "A", "distance_to_the_next_valence_band_eV": 2.15}, "structure": {"cell": {"a": 4.587, "c": 7.505}, "sites": [["Ra", "2d", "1/3", "2/3", 0.2079], ["H", "1a", 0, 0, 0], ["H", "2d", "1/3", "2/3", 0.841], ["Cl", "1b", 0, 0, 0.5]], "relaxed_in": "r²SCAN", "starting_structure": "a guess, made by putting other elements into another crystal's structure, with its cell estimated from like compounds, by learned potentials and a fit to DFT's volumes"}, "ground_state": {"method": "r²SCAN", "program": "dft", "energy_above_hull_meV_per_atom": 6, "magnetic_order": "none"}, "notes_on_the_results": {"notes": ["Holes, whose edge lies at A: 0.41 mₑ in the ab plane and 100 along c, with a harmonic mean of 0.61. Their density-of-states mass, with all bands and valleys, is 1.38 mₑ. At the edge's own wavevector, the next band lies 2.47 eV lower. Among the states within 0.1 eV of the edge, that vertical distance falls to about 2.15 eV."]}, "run_times": {"this_property": ["r²SCAN single point with band energies, 4 runs (6 atoms, 75 k-points): from 9 s (bands at 54 k-points) to 28 s (bands at 252 k-points) on 4 vCPUs (Intel Xeon), summing to 85 s.", "r²SCAN single point with band energies, 2 runs (6 atoms, 75 k-points, bands at 320 k-points): 6 to 11 s each on 16 vCPUs.", "BoltzTraP2, band interpolation and Boltzmann transport (6 atoms, 2 bands, 694 irreducible k-points): 24 s on 4 vCPUs (AMD EPYC).", "Together these used 12 vCPU-minutes."]}}